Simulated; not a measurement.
{"material": "Fdd2 Sr₃As₄(110) on Fm-3m KF(100)", "family": "junctions of semiconductors and insulators", "design": {"substrate": "KF", "film": "Sr3As4", "fit": 1}, "method": "One abrupt interface between two stoichiometric slabs in vacuum, at 0 K, with the film strained to the substrate. Indices are on the axes of each space group's standard setting. Each crystal was relaxed beforehand in r²SCAN+rVV10 in VASP. The learned potential PET-MAD ranked its faces and endings, and with D3 chose the arrangement, and but for magnetic metals and some other magnets set the film's thinning and inner displacements and each slab's far face, which DFT holds as they are. r²SCAN+rVV10 in our DFT code (PAW, 480 eV, dipole correction) relaxed up to 6 Å on each side of the interface, and the same atoms of each slab alone, for up to three pairs of endings. The values are those of the pair with the highest work of separation less the cost of its two cuts, which is the potential's less what the bare slabs gain in DFT. Band edges are those of the unstrained bulk crystals in HSE06, plus any spin–orbit shift from r²SCAN in VASP, lined up by the atoms' potentials in each slab's middle, and followed to the interface along any field there.", "check_against_measurements": {"summary": "The valence offsets were compared with published measurements on 103 pairs, whatever face was measured, and the conduction offsets on 40, many of them derived from measured gaps. They were 0.91 and 0.93 eV off (root mean square). Half of the valence offsets were within 0.38 eV, but 19 missed by over 1 eV, and the worst by 3.9 eV. Sorted afterwards, those with a face that is said to be made neutral by a partly filled plane, or with a warning of a field, did no better than predicting no change, and those with a gap of over 6 eV were about 1.2 eV off. The work and the dipole are unchecked. About a fifth of the library was added after this comparison: most of its magnets, ordered alloys and semimetals, every crystal of over 24 atoms, and those with Pr, Nd or a noble gas.", "properties": {"valence offset": {"bar": "missed, with a mean error in a change of 0.92 eV, against a bar of 0.35 and 1.76 for predicting no change", "least_change_taken_as_resolved": "0.95 eV"}, "conduction offset": {"bar": "missed, with a mean error in a change of 0.70 eV, against a bar of 0.35 and 1.42 for predicting no change", "least_change_taken_as_resolved": "0.95 eV"}}}, "known_limit": "Our DFT code often warns that a k-mesh, which is shifted off Γ, lacks the crystal's symmetry. For 107 bulk crystals with that warning, the HSE06 gaps were within 0.1 eV of VASP's. Its effect on the slabs is untested.", "warnings": ["Nothing tests how far the two crystals would react in time, or whether this interface could be grown. Other faces, endings or oxygen contents can give very different values."], "caution": "Some of these results are doubtful; see the notes after them.", "substrate": {"formula": "KF", "space_group": "Fm-3m", "lattice_lengths_A": [5.277, 5.277, 5.277], "face": "(100)", "cells_in_the_ending": 1, "outer_planes_before_relaxing": "KF, KF at 2.6 Å", "on_the_relaxed_bare_face": "each element's outermost atom lies at a depth of 0.0 Å for K and 0.0 Å for F", "hse06_gap_eV": 8.4, "r2scan_rvv10_gap_without_spin_orbit_coupling_eV": 6.93, "spin_orbit_coupling_included": false, "bare_ionisation_energy_eV": 7.68, "bare_electron_affinity_eV": -0.72}, "film": {"formula": "Sr3As4", "space_group": "Fdd2", "lattice_lengths_A": [14.872, 17.891, 5.984], "face": "(110)", "cells_in_the_ending": 1, "outer_planes_before_relaxing": "As, Sr₂ at 0.9 Å, As₃ at 1.8 Å, Sr₂ at 2.8 Å (the cut goes through a plane of As₂, and leaves it partly filled, with As)", "on_the_relaxed_bare_face": "each element's outermost atom lies at a depth of 0.0 Å for As and 0.8 Å for Sr", "note": "The lattice lengths are the unstrained crystal's, and the bare levels the strained film's.", "hse06_gap_eV": 1.13, "r2scan_rvv10_gap_without_spin_orbit_coupling_eV": 0.83, "spin_orbit_coupling_included": true, "bare_ionisation_energy_eV": 4.06, "bare_electron_affinity_eV": 2.93}, "fit": "2 cells of Sr₃As₄(110) on 10 of KF(100), with [001] along [01-2], in 139.2 Å² and 252 atoms; the film is strained by +1.4% and −1.4% in the plane and +0.2% along its normal", "values": {"valence_offset_eV": 5.75, "conduction_offset_eV": -1.52, "work_of_separation_J_per_m2": 0.32, "shortest_distance_across_A": 2.36, "interface_dipole_eV": 2.13, "alignment": "straddling (type I), with the lower conduction edge in Sr₃As₄ and the higher valence edge in Sr₃As₄"}, "standard_errors": {}, "definitions": {"valence_offset_eV": "The film's valence edge less the substrate's.", "conduction_offset_eV": "The film's conduction edge less the substrate's.", "work_of_separation_J_per_m2": "The energy to part the interface into two relaxed slabs, with the film still strained.", "shortest_distance_across_A": "The shortest distance between an atom of the substrate and one of the film.", "interface_dipole_eV": "How far joining raises the film's levels against the substrate's, from where a common vacuum level puts them."}, "search": ["the learned potential PET-MAD, with D3's dispersion, relaxed 32 placings, and has a work of separation of 0.45 J/m² for this one", "KF ends, before relaxing and in one cell of its face, in KF, KF at 2.6 Å", "Sr₃As₄ ends, before relaxing and in one cell of its face, in As, Sr₂ at 0.9 Å, As₃ at 1.8 Å, Sr₂ at 2.8 Å (the cut goes through a plane of As₂, and leaves it partly filled, with As)"], "other_endings": [], "bonding": "shortest distance across 2.36 Å (Sr–F, the film's atom first); contacts within 1.17 times their covalent radii and 0.7 Å of both atoms' shortest: Sr–F 3.6 per nm² at 2.36–2.50 Å, As–K 7.2 per nm² at 2.97–3.74 Å", "structure": {"cell_A": [[3.731, 11.193, 0.0], [-11.193, 3.731, 0.0], [0.0, 0.0, 56.0]], "symbols": "K F K F K F K F K F K F K F K F K F K F K F K F K F K F K F K F K F K F K F K F K F K F K F K F K F K F K F K F K F K F K F K F K F K F K F K F K F K F K F K F K F K F K F K F K F K F K F K F K F K F K F K F K F K F K F K F K F K F K F K F K F K F K F K F K F K F K F K F K F K F As Sr Sr As As As Sr Sr As As As Sr Sr As As Sr Sr As As As Sr Sr As As As Sr Sr As As Sr Sr As As As Sr Sr As As As Sr Sr As As Sr Sr As As As Sr Sr As As As Sr Sr As As Sr Sr As As As Sr Sr As As As Sr Sr As As Sr Sr As As As Sr Sr As As As Sr Sr As As Sr Sr As As As Sr Sr As As As Sr Sr As As Sr Sr As As As Sr Sr As As As Sr Sr As", "substrate_atoms": 140, "positions_from_the_learned_potential_A": [[-7.46, 3.73, 7.59], [-5.6, 5.6, 7.61], [-5.59, 5.6, 10.24], [-7.46, 3.74, 10.23], [-7.46, 3.73, 12.88], [-5.6, 5.6, 12.88], [-5.6, 5.6, 15.52], [-7.46, 3.73, 15.52], [-7.46, 3.73, 18.16], [-5.6, 5.6, 18.16], [-5.59, 5.62, 20.79], [-7.39, 3.74, 20.8], [-7.63, 3.8, 23.32], [-5.62, 5.36, 24.56], [-7.46, 7.46, 7.59], [-5.6, 9.33, 7.61], [-5.59, 9.34, 10.24], [-7.46, 7.47, 10.23], [-7.46, 7.46, 12.88], [-5.6, 9.33, 12.88], [-5.6, 9.33, 15.52], [-7.46, 7.46, 15.52], [-7.46, 7.46, 18.16], [-5.6, 9.33, 18.16], [-5.54, 9.33, 20.78], [-7.37, 7.54, 21.03], [-7.59, 7.5, 24.23], [-4.87, 9.18, 24.42], [-7.46, 11.19, 7.59], [-5.6, 13.06, 7.61], [-5.59, 13.07, 10.24], [-7.46, 11.2, 10.23], [-7.46, 11.19, 12.88], [-5.6, 13.06, 12.88], [-5.6, 13.06, 15.52], [-7.46, 11.19, 15.52], [-7.46, 11.19, 18.16], [-5.6, 13.06, 18.16], [-5.6, 13.05, 20.68], [-7.49, 11.11, 20.8], [-7.53, 11.36, 23.3], [-5.54, 12.98, 23.19], [-3.73, 3.73, 7.59], [-1.87, 5.6, 7.61], [-1.86, 5.6, 10.24], [-3.73, 3.74, 10.23], [-3.73, 3.73, 12.88], [-1.87, 5.6, 12.88], [-1.87, 5.6, 15.52], [-3.73, 3.73, 15.52], [-3.73, 3.73, 18.16], [-1.87, 5.6, 18.16], [-1.87, 5.54, 20.83], [-3.79, 3.67, 21.18], [-3.58, 3.66, 23.97], [-1.81, 5.49, 23.44], [-3.73, 7.46, 7.59], [-1.87, 9.33, 7.61], [-1.86, 9.34, 10.24], [-3.73, 7.47, 10.23], [-3.73, 7.46, 12.88], [-1.87, 9.33, 12.88], [-1.87, 9.33, 15.52], [-3.73, 7.46, 15.52], [-3.73, 7.46, 18.16], [-1.87, 9.33, 18.16], [-1.85, 9.32, 20.78], [-3.75, 7.43, 20.93], [-3.53, 7.31, 23.57], [-1.9, 9.39, 23.35], [-3.73, 11.19, 7.59], [-1.87, 13.06, 7.61], [-5.59, 1.87, 10.24], [-3.73, 11.2, 10.23], [-3.73, 11.19, 12.88], [-1.87, 13.06, 12.88], [-1.87, 13.06, 15.52], [-3.73, 11.19, 15.52], [-3.73, 11.19, 18.16], [-1.87, 13.06, 18.16], [-1.87, 13.05, 20.72], [-3.71, 11.21, 20.9], [-3.63, 11.33, 23.57], [-5.93, 2.3, 24.68], [-7.46, 14.92, 7.59], [-9.33, 5.6, 7.61], [-9.32, 5.6, 10.24], [-11.19, 3.74, 10.23], [0.0, 0.0, 12.88], [-9.33, 5.6, 12.88], [-9.33, 5.6, 15.52], [0.0, 0.0, 15.52], [0.0, 0.0, 18.16], [-9.33, 5.6, 18.16], [-9.29, 5.67, 20.71], [0.0, 0.03, 20.79], [-7.3, 14.86, 23.33], [-9.26, 5.82, 23.17], [0.0, 3.73, 7.59], [-9.33, 9.33, 7.61], [-9.32, 9.34, 10.24], [0.0, 3.74, 10.23], [-0.0, 3.73, 12.88], [1.87, 5.6, 12.88], [-9.33, 9.33, 15.52], [-0.0, 3.73, 15.52], [-0.0, 3.73, 18.16], [-9.33, 9.33, 18.16], [1.83, 5.52, 20.8], [-0.06, 3.69, 20.9], [-0.08, 3.55, 23.77], [1.35, 5.62, 24.27], [0.0, 7.46, 7.59], [1.87, 9.33, 7.61], [1.87, 9.34, 10.24], [0.0, 7.47, 10.23], [-0.0, 7.46, 12.88], [1.87, 9.33, 12.88], [1.87, 9.33, 15.52], [-0.0, 7.46, 15.52], [-0.0, 7.46, 18.16], [1.87, 9.33, 18.16], [1.83, 9.35, 20.73], [0.01, 7.42, 20.84], [-0.08, 7.58, 23.41], [1.88, 9.38, 23.27], [0.0, 11.19, 7.59], [-1.87, 1.86, 7.61], [-1.86, 1.87, 10.24], [0.0, 11.2, 10.23], [-0.0, 11.19, 12.88], [-1.87, 1.87, 12.88], [-1.87, 1.87, 15.52], [-0.0, 11.19, 15.52], [-0.0, 11.19, 18.16], [-1.87, 1.87, 18.16], [-1.87, 1.86, 20.77], [-0.03, 11.27, 21.01], [0.03, 10.99, 23.8], [-1.78, 1.46, 24.36], [1.42, 10.56, 48.41], [-9.47, 6.64, 47.57], [-1.27, 11.6, 47.43], [-6.2, 6.98, 46.85], [-9.48, 3.42, 46.72], [-1.32, 3.55, 46.64], [-6.68, 3.99, 45.54], [-1.39, 0.61, 45.71], [0.3, 3.15, 44.71], [-4.47, 1.9, 44.85], [-4.88, 6.47, 44.72], [-5.95, 13.23, 43.82], [-2.6, 4.36, 43.74], [2.33, 10.44, 42.91], [-7.99, 4.54, 42.76], [-5.8, 2.32, 41.91], [0.3, 1.82, 41.85], [-2.73, 2.66, 40.98], [-4.0, 4.79, 40.93], [-8.85, 3.14, 40.92], [-1.05, 5.22, 39.97], [-7.12, 5.7, 39.97], [-7.24, 2.6, 39.01], [-10.14, 6.8, 39.0], [-1.25, 2.14, 38.96], [-4.17, 3.31, 38.09], [-10.19, 3.76, 38.03], [-7.09, 4.25, 37.18], [-0.62, 11.41, 37.03], [-0.29, 3.6, 36.18], [-3.52, 12.42, 36.12], [-8.42, 7.66, 35.25], [-0.35, 0.47, 35.2], [-3.34, 4.41, 35.2], [-8.6, 4.63, 34.24], [-3.48, 1.37, 34.24], [-1.74, 3.87, 33.29], [-6.5, 2.48, 33.28], [-6.93, 7.15, 33.23], [3.2, 10.18, 32.36], [-4.69, 5.03, 32.3], [0.28, 11.12, 31.46], [-10.06, 5.27, 31.41], [-7.83, 3.04, 30.44], [-1.74, 2.51, 30.39], [-4.78, 3.34, 29.47], [-5.98, 5.53, 29.27], [-10.91, 3.86, 29.59], [-2.96, 5.87, 28.66], [-9.19, 6.35, 28.6], [-9.43, 3.21, 27.64], [-1.01, 3.75, 27.54], [-3.35, 2.93, 27.44], [-6.27, 3.99, 26.43], [-1.12, 0.77, 26.6], [-9.28, 4.88, 25.94], [-0.45, 4.96, 48.41], [-7.61, 12.24, 47.57], [-3.14, 6.0, 47.43], [-4.33, 12.58, 46.85], [-7.62, 9.02, 46.72], [0.54, 9.15, 46.64], [-4.82, 9.59, 45.54], [0.47, 6.21, 45.71], [2.17, 8.75, 44.71], [-2.6, 7.49, 44.85], [-3.02, 12.06, 44.72], [-7.82, 7.64, 43.82], [-0.73, 9.96, 43.74], [0.46, 4.84, 42.91], [-6.12, 10.14, 42.76], [-3.93, 7.92, 41.91], [2.16, 7.42, 41.85], [-0.86, 8.26, 40.98], [-2.13, 10.39, 40.93], [-6.98, 8.74, 40.92], [0.82, 10.82, 39.97], [-5.25, 11.29, 39.97], [-5.38, 8.19, 39.01], [-8.28, 12.4, 39.0], [0.62, 7.74, 38.96], [-2.31, 8.91, 38.09], [-8.33, 9.36, 38.03], [-5.23, 9.85, 37.18], [-2.48, 5.82, 37.03], [1.58, 9.19, 36.18], [-5.39, 6.82, 36.12], [-6.55, 13.26, 35.25], [1.51, 6.06, 35.2], [-1.48, 10.01, 35.2], [-6.73, 10.23, 34.24], [-1.61, 6.97, 34.24], [0.13, 9.47, 33.29], [-4.64, 8.07, 33.28], [-5.07, 12.75, 33.23], [1.33, 4.59, 32.36], [-2.82, 10.63, 32.3], [-1.59, 5.52, 31.46], [-8.24, 10.84, 31.43], [-6.0, 8.6, 30.48], [0.11, 8.12, 30.32], [-2.93, 8.93, 29.5], [-4.12, 11.13, 29.37], [-9.09, 9.42, 29.59], [-1.12, 11.45, 28.63], [-7.3, 12.03, 28.77], [-7.55, 8.82, 27.69], [0.74, 9.28, 27.32], [-1.61, 8.52, 27.36], [-4.61, 9.51, 26.72], [0.89, 6.22, 26.54], [-7.33, 10.67, 26.2]], "relaxed_positions_A": [[-7.46, 3.73, 7.59], [-5.6, 5.6, 7.61], [-5.59, 5.6, 10.24], [-7.46, 3.74, 10.23], [-7.46, 3.73, 12.88], [-5.6, 5.6, 12.88], [-5.6, 5.6, 15.52], [-7.46, 3.73, 15.52], [-7.46, 3.73, 18.16], [-5.6, 5.6, 18.16], [-5.61, 5.61, 20.82], [-7.41, 3.72, 20.76], [-7.64, 3.85, 23.32], [-5.58, 5.34, 24.53], [-7.46, 7.46, 7.59], [-5.6, 9.33, 7.61], [-5.59, 9.34, 10.24], [-7.46, 7.47, 10.23], [-7.46, 7.46, 12.88], [-5.6, 9.33, 12.88], [-5.6, 9.33, 15.52], [-7.46, 7.46, 15.52], [-7.46, 7.46, 18.16], [-5.6, 9.33, 18.16], [-5.55, 9.33, 20.82], [-7.36, 7.52, 20.76], [-7.62, 7.49, 24.48], [-4.81, 9.14, 24.44], [-7.46, 11.19, 7.59], [-5.6, 13.06, 7.61], [-5.59, 13.07, 10.24], [-7.46, 11.2, 10.23], [-7.46, 11.19, 12.88], [-5.6, 13.06, 12.88], [-5.6, 13.06, 15.52], [-7.46, 11.19, 15.52], [-7.46, 11.19, 18.16], [-5.6, 13.06, 18.16], [-5.61, 13.05, 20.68], [-7.5, 11.11, 20.79], [-7.59, 11.45, 23.32], [-5.55, 13.01, 23.15], [-3.73, 3.73, 7.59], [-1.87, 5.6, 7.61], [-1.86, 5.6, 10.24], [-3.73, 3.74, 10.23], [-3.73, 3.73, 12.88], [-1.87, 5.6, 12.88], [-1.87, 5.6, 15.52], [-3.73, 3.73, 15.52], [-3.73, 3.73, 18.16], [-1.87, 5.6, 18.16], [-1.88, 5.52, 20.83], [-3.8, 3.68, 21.01], [-3.56, 3.59, 24.03], [-1.82, 5.42, 23.38], [-3.73, 7.46, 7.59], [-1.87, 9.33, 7.61], [-1.86, 9.34, 10.24], [-3.73, 7.47, 10.23], [-3.73, 7.46, 12.88], [-1.87, 9.33, 12.88], [-1.87, 9.33, 15.52], [-3.73, 7.46, 15.52], [-3.73, 7.46, 18.16], [-1.87, 9.33, 18.16], [-1.86, 9.34, 20.81], [-3.75, 7.43, 20.9], [-3.54, 7.25, 23.58], [-1.91, 9.4, 23.33], [-3.73, 11.19, 7.59], [-1.87, 13.06, 7.61], [-5.59, 1.87, 10.24], [-3.73, 11.2, 10.23], [-3.73, 11.19, 12.88], [-1.87, 13.06, 12.88], [-1.87, 13.06, 15.52], [-3.73, 11.19, 15.52], [-3.73, 11.19, 18.16], [-1.87, 13.06, 18.16], [-1.87, 13.03, 20.78], [-3.73, 11.21, 20.86], [-3.68, 11.34, 23.64], [-5.92, 2.3, 24.64], [-7.46, 14.92, 7.59], [-9.33, 5.6, 7.61], [-9.32, 5.6, 10.24], [-11.19, 3.74, 10.23], [0.0, 0.0, 12.88], [-9.33, 5.6, 12.88], [-9.33, 5.6, 15.52], [0.0, 0.0, 15.52], [0.0, 0.0, 18.16], [-9.33, 5.6, 18.16], [-9.3, 5.67, 20.7], [-0.01, 0.02, 20.78], [-7.34, 14.87, 23.37], [-9.19, 5.94, 23.11], [0.0, 3.73, 7.59], [-9.33, 9.33, 7.61], [-9.32, 9.34, 10.24], [0.0, 3.74, 10.23], [0.0, 3.73, 12.88], [1.87, 5.6, 12.88], [-9.33, 9.33, 15.52], [0.0, 3.73, 15.52], [0.0, 3.73, 18.16], [-9.33, 9.33, 18.16], [1.83, 5.48, 20.89], [-0.06, 3.68, 20.79], [-0.05, 3.53, 23.92], [1.32, 5.66, 24.26], [0.0, 7.46, 7.59], [1.87, 9.33, 7.61], [1.87, 9.34, 10.24], [0.0, 7.47, 10.23], [0.0, 7.46, 12.88], [1.87, 9.33, 12.88], [1.87, 9.33, 15.52], [0.0, 7.46, 15.52], [0.0, 7.46, 18.16], [1.87, 9.33, 18.16], [1.8, 9.37, 20.74], [0.01, 7.4, 20.81], [-0.13, 7.56, 23.39], [1.78, 9.42, 23.25], [0.0, 11.19, 7.59], [-1.87, 1.86, 7.61], [-1.86, 1.87, 10.24], [0.0, 11.2, 10.23], [0.0, 11.19, 12.88], [-1.87, 1.87, 12.88], [-1.87, 1.87, 15.52], [0.0, 11.19, 15.52], [0.0, 11.19, 18.16], [-1.87, 1.87, 18.16], [-1.89, 1.85, 20.85], [-0.03, 11.26, 20.77], [-0.04, 10.88, 24.27], [-1.81, 1.45, 24.38], [1.43, 10.61, 48.44], [-9.46, 6.69, 47.6], [-1.26, 11.65, 47.46], [-6.19, 7.03, 46.89], [-9.47, 3.47, 46.76], [-1.32, 3.6, 46.67], [-6.67, 4.04, 45.57], [-1.38, 0.66, 45.74], [0.31, 3.2, 44.74], [-4.46, 1.94, 44.88], [-4.87, 6.51, 44.76], [-5.94, 13.28, 43.86], [-2.59, 4.41, 43.77], [2.34, 10.49, 42.94], [-7.98, 4.59, 42.79], [-5.79, 2.37, 41.94], [0.31, 1.87, 41.88], [-2.72, 2.71, 41.01], [-3.99, 4.84, 40.96], [-8.84, 3.19, 40.96], [-1.04, 5.27, 40.0], [-7.11, 5.74, 40.0], [-7.24, 2.65, 39.05], [-10.13, 6.85, 39.04], [-1.24, 2.19, 38.99], [-4.16, 3.36, 38.12], [-10.18, 3.81, 38.06], [-7.08, 4.3, 37.22], [-0.61, 11.46, 37.07], [-0.28, 3.64, 36.21], [-3.51, 12.47, 36.15], [-8.41, 7.71, 35.28], [-0.35, 0.52, 35.23], [-3.33, 4.46, 35.23], [-8.59, 4.68, 34.27], [-3.47, 1.42, 34.28], [-1.73, 3.92, 33.32], [-6.49, 2.53, 33.31], [-6.92, 7.2, 33.26], [3.21, 10.23, 32.39], [-4.68, 5.08, 32.34], [0.29, 11.17, 31.49], [-10.02, 5.3, 31.43], [-7.84, 3.07, 30.47], [-1.69, 2.55, 30.41], [-4.75, 3.38, 29.48], [-5.95, 5.55, 29.27], [-10.9, 3.88, 29.58], [-2.93, 5.91, 28.69], [-9.16, 6.35, 28.63], [-9.4, 3.21, 27.65], [-0.98, 3.81, 27.53], [-3.33, 2.98, 27.42], [-6.29, 3.99, 26.44], [-1.06, 0.83, 26.67], [-9.27, 4.89, 25.93], [-0.44, 5.01, 48.44], [-7.6, 12.29, 47.6], [-3.13, 6.05, 47.46], [-4.33, 12.63, 46.89], [-7.61, 9.07, 46.76], [0.55, 9.2, 46.67], [-4.81, 9.64, 45.57], [0.48, 6.25, 45.74], [2.18, 8.8, 44.74], [-2.59, 7.54, 44.88], [-3.01, 12.11, 44.76], [-7.81, 7.69, 43.86], [-0.73, 10.01, 43.77], [0.47, 4.89, 42.94], [-6.11, 10.19, 42.79], [-3.92, 7.97, 41.94], [2.17, 7.46, 41.88], [-0.86, 8.3, 41.01], [-2.12, 10.43, 40.96], [-6.97, 8.78, 40.96], [0.83, 10.87, 40.0], [-5.25, 11.34, 40.0], [-5.37, 8.24, 39.05], [-8.27, 12.45, 39.04], [0.63, 7.79, 38.99], [-2.3, 8.96, 38.12], [-8.32, 9.4, 38.06], [-5.22, 9.89, 37.22], [-2.47, 5.87, 37.07], [1.58, 9.24, 36.21], [-5.38, 6.87, 36.15], [-6.54, 13.31, 35.28], [1.52, 6.11, 35.23], [-1.47, 10.06, 35.23], [-6.72, 10.28, 34.27], [-1.6, 7.02, 34.28], [0.14, 9.52, 33.32], [-4.63, 8.12, 33.31], [-5.06, 12.79, 33.26], [1.34, 4.63, 32.39], [-2.81, 10.68, 32.34], [-1.58, 5.57, 31.49], [-8.21, 10.88, 31.47], [-6.0, 8.64, 30.52], [0.15, 8.16, 30.37], [-2.89, 8.96, 29.5], [-4.11, 11.12, 29.4], [-9.06, 9.46, 29.61], [-1.11, 11.5, 28.67], [-7.29, 12.01, 28.75], [-7.54, 8.82, 27.7], [0.8, 9.36, 27.36], [-1.55, 8.59, 27.32], [-4.61, 9.45, 26.77], [0.94, 6.31, 26.58], [-7.26, 10.64, 26.17]], "largest_force_eV_per_A": 0.06}, "notes_on_the_results": {"warnings": ["Sr₃As₄'s bare levels, and so the dipole, are those of its partly filled plane, and may be far from a real surface's. So may the line-up, where the crystals hardly bond.", "The joined cell has rearranged, moving an atom of F in KF by 1.3 Å, and another search could end elsewhere."]}, "run_times": ["structure search with the learned potential PET-MAD and D3 (252 atoms): 423 s on 16 vCPUs (AMD EPYC).", "r²SCAN+rVV10 potentials and edges of a bulk crystal in our DFT code, 2 runs (2 to 14 atoms): 5 to 22 s each on 16 vCPUs (AMD EPYC).", "HSE06 band edges of a bulk crystal in our DFT code, 2 runs (2 to 14 atoms): 5 to 25 s each on 16 vCPUs (AMD EPYC).", "r²SCAN+rVV10 relaxation of a slab in our DFT code (252 atoms): 2,808 s on 60 vCPUs (Intel Xeon).", "r²SCAN+rVV10 single point of a slab in our DFT code, 3 runs (112 to 252 atoms): 66 to 690 s each on 16 vCPUs (AMD EPYC, Intel Xeon).", "r²SCAN+rVV10 relaxation of a slab in our DFT code, 2 runs (112 to 140 atoms): 90 to 207 s each on 16 vCPUs (AMD EPYC, Intel Xeon).", "r²SCAN+rVV10 relaxation of a slab in our DFT code, with no result as it stopped with an error, 2 runs: 1,235 to 1,484 s each on 16 vCPUs (Intel Xeon)."]}